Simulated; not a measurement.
{"formula": "La2Pd6Al", "space_group": "R-3m", "property": "Bader charges", "method": {"name": "r²SCAN, with Bader's analysis of the density", "program": "our DFT code", "known_error": "In our tests on over 100 crystals, our DFT code's and VASP's mean charges of an element differed by 0.01 e in the median, and by about 0.3 e at most, in perchlorates, where our DFT code's match a calculation with all the electrons."}, "notes": ["A Bader charge is not an oxidation state: in a salt it's usually smaller, and in an alloy it also counts how the atoms share the space.", "Our own script averages the atoms' charges, and gives any maximum of the density on a bond between two like atoms of a non-metal or metalloid to those atoms.", "Electrons between the atoms, as in an electride, count as an atom's unless the density has a maximum there."], "caution": "The crystal's structure or ground state is in some doubt; see the notes after the results.", "values": {"mean_charges_e": {"La": 1.59, "Pd": -0.83, "Al": 1.79}, "mean_basin_volumes_Å3": {"La": 20.2, "Pd": 20.7, "Al": 7.0}}, "structure": {"cell": {"a": 5.821, "c": 17.551}, "sites": [["La", "6c", 0, 0, 0.2645], ["Pd", "18h", 0.1623, 0.8377, 0.5649], ["Al", "3a", 0, 0, 0]], "relaxed_in": "r²SCAN", "starting_structure": "a guess, made by putting other elements into another crystal's structure, and relaxing or resizing it with learned potentials"}, "ground_state": {"method": "r²SCAN", "program": "our DFT code", "energy_above_hull_meV_per_atom": 0, "magnetic_order": "none"}, "notes_on_the_results": {"notes": ["The remaining notes are on the crystal's structure and ground state.", "Learned potentials relaxed some other structures of this formula and put them higher, and DFT didn't calculate them, so one may still be lower."]}, "run_times": {"this_property": ["Our DFT code, r²SCAN single point with Bader charges (9 atoms, 675 k-points): 27 s on 4 vCPUs (AMD EPYC)."]}}